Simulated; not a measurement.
{"series": "Adsorption of HCHO on monoclinic HfO₂(-111)", "what_changes": "how the surface is ended", "about": "These values are gathered from the members' own records, and the series may have further members that aren't given here. A pair of members is compared in the methods that have both. The methods disagree on it if two put it in opposite orders, each by more than any stated margin, and it's otherwise too close to tell if one is within that margin. Signs are counted likewise. A percentage is null where the mean size is within the margin. Agreement between methods doesn't show that they're right.", "quantities": [{"quantity": "adsorption energy, in eV", "methods_and_checks": ["Plane-wave PAW DFT, with one adsorbate in a periodic slab's cell. A learned potential proposed the poses, r²SCAN+rVV10 relaxed the best, and the other functionals took its lowest structure, which they relaxed again on metals and left as it was elsewhere, so another form may be lower in them. Each value is for the lowest structure found in which the adsorbate stays whole, counted from the clean slab and the free adsorbate, and is negative for binding. A member that reacted in every start, or in effect in its lowest structure, is missing. Reactions weren't searched for and no barrier was calculated, so a member with no remark on a lower product may be only metastable too. Members can also differ in their cell, as each one's coverage shows, and unlike surfaces in their slab's thickness and in how fully they're ended."], "members": [{"member": "bare monoclinic HfO₂(-111)", "note": "0.8 per nm²; O bonded to the surface's Hf at 1.96 Å, with 1 Hf–O bond of the slab opened", "r²SCAN+rVV10": -1.94, "rev-vdW-DF2": -1.66, "RPBE-D3": -1.4, "HSE06-D3": -1.96, "ωB97M-V": -1.81}, {"member": "fluorinated monoclinic HfO₂(-111), with 18.3 F per nm²", "note": "0.8 per nm²; O bonded to the surface's Hf at 2.29 Å, with 1 Hf–F bond of the slab opened; counted from a metastable form of the clean slab; its class is unchecked against measurements", "r²SCAN+rVV10": -1.02, "rev-vdW-DF2": -0.81, "RPBE-D3": -0.54, "HSE06-D3": -0.96, "ωB97M-V": -1.0}, {"member": "hydroxylated monoclinic HfO₂(-111), with 2.3 terminal OH and 2.3 bridging OH per nm²", "note": "0.8 per nm²; O bonded to the surface's Hf at 2.03 Å, with 1 Hf–O bond of the slab opened; its class is unchecked against measurements", "r²SCAN+rVV10": -1.53, "rev-vdW-DF2": -1.27, "RPBE-D3": -1.03, "HSE06-D3": -1.52, "ωB97M-V": -1.47}], "agreement": {"margin": 0.05, "all methods": {"on_each_member's_sign": {"agree": 3, "disagree": 0}, "on_each_pair's_order": {"agree": 3, "disagree": 0}}, "rev-vdW-DF2 against r²SCAN+rVV10": {"on_each_member's_sign": {"agree": 3, "disagree": 0}, "on_each_pair's_order": {"agree": 3, "disagree": 0}, "mean_difference": 0.25, "mean_absolute_difference_as_percent_of_the_mean_size": 16.7, "mean_absolute_difference_in_changes_between_members_as_percent_of_their_mean_size": 7.6}, "RPBE-D3 against r²SCAN+rVV10": {"on_each_member's_sign": {"agree": 3, "disagree": 0}, "on_each_pair's_order": {"agree": 3, "disagree": 0}, "mean_difference": 0.507, "mean_absolute_difference_as_percent_of_the_mean_size": 33.9, "mean_absolute_difference_in_changes_between_members_as_percent_of_their_mean_size": 6.5}, "HSE06-D3 against r²SCAN+rVV10": {"on_each_member's_sign": {"agree": 3, "disagree": 0}, "on_each_pair's_order": {"agree": 3, "disagree": 0}, "mean_difference": 0.0167, "mean_absolute_difference_as_percent_of_the_mean_size": 2.0, "mean_absolute_difference_in_changes_between_members_as_percent_of_their_mean_size": 8.7}, "ωB97M-V against r²SCAN+rVV10": {"on_each_member's_sign": {"agree": 3, "disagree": 0}, "on_each_pair's_order": {"agree": 3, "disagree": 0}, "mean_difference": 0.07, "mean_absolute_difference_as_percent_of_the_mean_size": 4.7, "mean_absolute_difference_in_changes_between_members_as_percent_of_their_mean_size": 12.0}}}]}